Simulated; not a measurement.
{"series": "Thermal ALD on C49-TiSi₂(021) with SiH3Cl", "what_changes": "the metal's precursor", "about": "These values are gathered from the members' own records, and the series may have further members that aren't given here. A pair of members is compared in the methods that have both. The methods disagree on it if two put it in opposite orders, each by more than any stated margin, and it's otherwise too close to tell if one is within that margin. Signs are counted likewise. A percentage is null where the mean size is within the margin. Agreement between methods doesn't show that they're right.", "quantities": [{"quantity": "the lowest temperature at which the film grows, limited or not, in K", "methods_and_checks": ["Our own mean-field simulations of thermal ALD on one face of the film, every 25 °C from 50 to 650 °C, with rate constants from plane-wave DFT: rev-vdW-DF2's structures and vibrations, and each functional's single points. The model has only the film's own surface and buries free carbon only where a quantity says so, so it can miss the decomposition that ends a real window. It assumes that by-products never return, so that an uphill cycle can run, that a dose of Si or B limits itself, and that just one layer of a compound film can react in a cycle, and mixes freely. It also assumes that H and a co-reactant's own species don't crowd the precursor's, though in DFT's layers they do. Many windows rest on that, so a note gives rev-vdW-DF2's value with shared crowding where it differs. Each cycle has its own list of steps, whose choice can change a carbon-bearing precursor's growth hundreds of times, and decide whether there is any. A full layer can jam, since a step's products need their whole size in it, which can give a false lack of growth. Growth counts as the film's where it's near its composition, the precursor doesn't go on depositing with its residues, and no one foreign solid stays favoured, with over one atom a nm² of its foreign elements on the face, through all the doses (in unlimited growth, the precursor's) of the last cycle, or of most of the last ones where they swing. One usually is after some dose, so a real film may be impure. Growth doesn't count as self-limited where a longer dose of the precursor, or of a co-reactant with Al or Zn, was found to raise the deposit steeply, to several layers. All four functionals put every checked deposition from a halide, a carbonyl or RuO4 too far uphill, by about half of its enthalpy's mean size, so a lack of growth, or etching, may be false even where they agree. This model missed our pass mark against published processes (70% of each outcome right, and temperatures within 50 K, better than guessing their median and 75% in order). So did an earlier version, whose cases guided its changes. It ran at its own doses, on flat faces, and is fitted to no case, but wasn't built blind to any. Growth counted, self-limited or not, at any temperature that the paper tried, unless one foreign solid stayed favoured. The figures are rev-vdW-DF2's. Its new cases are too few for a pass. Of 6 processes that grew the metal, it grew it in 3, but all of those are just old cases with one more dose. In 6 that grew an oxide or a nitride, it grew no metal, but nothing else either. For 7 precursors, its temperatures of decomposition were a mean 219 K from the published ones (42% of the absolute temperature; +162 K with its sign), or 120 K (23%; +40 K) if their carbon can become graphite, against 85 K for guessing their median. Many of the published ones are only upper bounds, and one is disputed. On the old cases, which are no test of the changes, it grew the metal in 19 of the 24 that did (RPBE in 4, and rev-vdW-DF2 in 2 if every adsorbate crowds every other), and wrongly in 3 of the 11 that didn't. It was off by 78 K (16%; +58 K) in 18 lowest reported temperatures of growth, against 47 K for guessing, and by 267 K (50%; +255 K) in 8 of decomposition, or 126 K (24%; +37 K) with graphite, against 86 K. Temperatures outside 50 to 650 °C count as those ends, and without graphite 9 of the 15 precursors didn't decompose below 650 °C. Most of the processes that grew the metal burn the ligands of Ru, Rh or Ir, and none confirms the model's growth from a chloride, or of a silicide or an aluminide. The model also missed our pass mark on published processes for Co, Cu, Ni, Pt, W and four nitrides, with no silicide or aluminide among them. They were listed beforehand, but the model was then changed after runs on closely related cycles, and a few weren't calculated. In rev-vdW-DF2 it grew the metal in 13 of 15 that did (7 if every adsorbate crowds every other, and 4 in RPBE), though two of those were only a Cu precursor's own decomposition. The count stayed at 13 until more of nitrogen's steps were added, which made it 14, but that came after these results had been seen, so the gain is no test. It grew the metal in just 2 of 12 more that had been set aside as poorer tests. It grew a conducting nitride in 2 of 10 that did, and only from 450 °C. Of 28 that gave an oxide, another nitride or nothing, it wrongly grew the conductor in 11 (4 with that crowding), and nothing in 14. With O₂ or O₃ as the only co-reactant, all 12 processes of Co, Cu, Ni and W really gave oxides, but it gave the metal in 7. It was off by a mean 122 K (23% of the absolute temperature; +89 K with its sign) in 11 lowest reported temperatures of growth, most of all on the nitrides, against 79 K for guessing their median. In 11 temperatures of decomposition, many only bounds and none on Cu or Ni, it was off by 264 K (51%; +264 K), or 135 K (26%; +84 K) with graphite, against 66 K. Those figures count as 650 °C the 2 that didn't grow below that, and the 7 that didn't decompose (1 with graphite)."], "members": [{"member": "Ti(C6H6)2", "note": "None up to 923 K in rev-vdW-DF2, r²SCAN+rVV10, optB88-vdW and RPBE. The cycles already deposit from 823 K in rev-vdW-DF2 (solid C) and 848 K in r²SCAN+rVV10 (solid C), and only the favouring of that solid keeps this from counting. How much of it would form wasn't calculated. Any metal from the precursor by itself grows at this compound face's rates, though it would soon cover the face, so such growth may be false. The precursor's carbon has no sink in the model's main runs, so any that stays shuts the face, and limits the growth by assumption. A lack of deposition by the precursor alone, or a window's upper end, is therefore no sign that it's stable. In the other limit, if its carbon can also become graphite with no barrier, which may be too easy, the precursor alone first goes on depositing at 400 °C in rev-vdW-DF2. Near or below the simulated amounts of SiCl*, DFT's layers rebuild the face or react, so their saturation is unsure, and a real face may go on reacting."}, {"member": "Ti(CH3)2Cp2", "note": "None up to 923 K in rev-vdW-DF2, r²SCAN+rVV10, optB88-vdW and RPBE. The precursor's carbon has no sink in the model's main runs, so any that stays shuts the face, and limits the growth by assumption. A lack of deposition by the precursor alone, or a window's upper end, is therefore no sign that it's stable. In the other limit, if its carbon can also become graphite with no barrier, which may be too easy, the precursor alone first goes on depositing at 500 °C in rev-vdW-DF2. Near or below the simulated amounts of SiCl*, DFT's layers rebuild the face or react, so their saturation is unsure, and a real face may go on reacting."}, {"member": "Ti(CH3)Cl3", "note": "None up to 923 K in rev-vdW-DF2, r²SCAN+rVV10, optB88-vdW and RPBE. With shared crowding, 748 K. The cycles already deposit from 748 K in rev-vdW-DF2 (solid C) and 798 K in optB88-vdW (solid C), and only the favouring of that solid keeps this from counting. How much of it would form wasn't calculated. The precursor's carbon has no sink in the model's main runs, so any that stays shuts the face, and limits the growth by assumption. A lack of deposition by the precursor alone, or a window's upper end, is therefore no sign that it's stable. In optB88-vdW the equations couldn't be integrated at some temperatures up to 400 °C, which count as giving no growth. Near or below the simulated amounts of CHC*, DFT's layers rebuild the face or react, so their saturation is unsure, and a real face may go on reacting."}, {"member": "Ti(CH3CH(CH3)O)4", "note": "None up to 923 K in rev-vdW-DF2, r²SCAN+rVV10, optB88-vdW and RPBE. Any metal from the precursor by itself grows at this compound face's rates, though it would soon cover the face, so such growth may be false. The precursor's carbon has no sink in the model's main runs, so any that stays shuts the face, and limits the growth by assumption. A lack of deposition by the precursor alone, or a window's upper end, is therefore no sign that it's stable. Near or below the simulated amounts of SiCl*, DFT's layers rebuild the face or react, so their saturation is unsure, and a real face may go on reacting."}, {"member": "Ti(N(CH3)2)2Cl2", "note": "None up to 923 K in rev-vdW-DF2, r²SCAN+rVV10, optB88-vdW and RPBE. Any metal from the precursor by itself grows at this compound face's rates, though it would soon cover the face, so such growth may be false. The precursor's carbon has no sink in the model's main runs, so any that stays shuts the face, and limits the growth by assumption. A lack of deposition by the precursor alone, or a window's upper end, is therefore no sign that it's stable."}, {"member": "Ti(N(CH3)2)3Cp", "note": "None up to 923 K in rev-vdW-DF2, r²SCAN+rVV10, optB88-vdW and RPBE. The precursor's carbon has no sink in the model's main runs, so any that stays shuts the face, and limits the growth by assumption. A lack of deposition by the precursor alone, or a window's upper end, is therefore no sign that it's stable. In the other limit, if its carbon can also become graphite with no barrier, which may be too easy, the precursor alone first goes on depositing at 575 °C in rev-vdW-DF2. Near or below the simulated amounts of SiCl*, DFT's layers rebuild the face or react, so their saturation is unsure, and a real face may go on reacting."}, {"member": "Ti(N(CH3)2)4", "note": "None up to 923 K in rev-vdW-DF2, r²SCAN+rVV10, optB88-vdW and RPBE. The precursor's carbon has no sink in the model's main runs, so any that stays shuts the face, and limits the growth by assumption. A lack of deposition by the precursor alone, or a window's upper end, is therefore no sign that it's stable. In the other limit, if its carbon can also become graphite with no barrier, which may be too easy, the precursor alone first goes on depositing at 600 °C in rev-vdW-DF2. Near or below the simulated amounts of SiCl*, DFT's layers rebuild the face or react, so their saturation is unsure, and a real face may go on reacting."}, {"member": "TiBr4", "note": "None up to 923 K in RPBE. With shared crowding, 623 K. Near or below the simulated amounts of SiCl*, DFT's layers rebuild the face or react, so their saturation is unsure, and a real face may go on reacting.", "rev-vdW-DF2": 523.0, "r²SCAN+rVV10": 598.0, "optB88-vdW": 523.0}, {"member": "TiCl4", "note": "None up to 923 K in r²SCAN+rVV10 and RPBE. With shared crowding, 623 K. Near or below the simulated amounts of Cl*, DFT's layers rebuild the face or react, so their saturation is unsure, and a real face may go on reacting.", "rev-vdW-DF2": 548.0, "optB88-vdW": 523.0}, {"member": "TiCpCl3", "note": "None up to 923 K in rev-vdW-DF2, r²SCAN+rVV10, optB88-vdW and RPBE. The precursor's carbon has no sink in the model's main runs, so any that stays shuts the face, and limits the growth by assumption. A lack of deposition by the precursor alone, or a window's upper end, is therefore no sign that it's stable. In the other limit, if its carbon can also become graphite with no barrier, which may be too easy, the precursor alone first goes on depositing at 475 °C in rev-vdW-DF2. Near or below the simulated amounts of Cl*, DFT's layers rebuild the face or react, so their saturation is unsure, and a real face may go on reacting."}, {"member": "TiF4", "note": "None up to 923 K in RPBE. With shared crowding, 523 K. The cycles already deposit from 448 K in r²SCAN+rVV10 (solid TiCl3) and 398 K in optB88-vdW (solid TiCl3), and only the favouring of that solid keeps this from counting. How much of it would form wasn't calculated. TiF3 leaves as fast as its vapour pressure in the model allows at 375 to 450 °C in r²SCAN+rVV10; 325 to 350 °C in optB88-vdW. That rate is an upper bound, and the pressure can be several powers of ten off, so any etching, onset or end of growth there is unsure. In rev-vdW-DF2 at 350 to 400 °C a dose converts or removes nearly all of the main solid in the one layer within reach, so with a deeper reach it might go on. Near or below the simulated amounts of SiCl*, DFT's layers rebuild the face or react, so their saturation is unsure, and a real face may go on reacting.", "rev-vdW-DF2": 398.0, "r²SCAN+rVV10": 548.0, "optB88-vdW": 473.0}, {"member": "TiI4", "note": "None up to 923 K in RPBE. With shared crowding, 573 K. Up to 400 °C the film is etched as TiI3 (which is assumed to be as volatile as TiBr3) in only some functionals (400 °C in RPBE), so that may be their error.", "rev-vdW-DF2": 498.0, "r²SCAN+rVV10": 573.0, "optB88-vdW": 498.0}], "agreement": {"margin": 25.0, "all methods": {"on_each_member's_sign": {"agree": 4, "disagree": 0}, "on_each_pair's_order": {"agree": 2, "disagree": 0, "too_close_to_tell": 4}}, "optB88-vdW against rev-vdW-DF2": {"on_each_member's_sign": {"agree": 4, "disagree": 0}, "on_each_pair's_order": {"agree": 2, "disagree": 0, "too_close_to_tell": 4}, "mean_difference": 12.5, "mean_absolute_difference_as_percent_of_the_mean_size": 5.1, "mean_absolute_difference_in_changes_between_members_as_percent_of_their_mean_size": 63.2}, "r²SCAN+rVV10 against rev-vdW-DF2": {"on_each_member's_sign": {"agree": 3, "disagree": 0}, "on_each_pair's_order": {"agree": 1, "disagree": 0, "too_close_to_tell": 2}, "mean_absolute_difference_as_percent_of_the_mean_size": 21.1, "mean_absolute_difference_in_changes_between_members_as_percent_of_their_mean_size": 60.0}}}, {"quantity": "the lowest temperature at which the precursor by itself goes on depositing its metal, or a carbide, nitride, oxide or phosphide of it, in K", "methods_and_checks": ["Our own mean-field simulations of thermal ALD on one face of the film, every 25 °C from 50 to 650 °C, with rate constants from plane-wave DFT: rev-vdW-DF2's structures and vibrations, and each functional's single points. The model has only the film's own surface and buries free carbon only where a quantity says so, so it can miss the decomposition that ends a real window. It assumes that by-products never return, so that an uphill cycle can run, that a dose of Si or B limits itself, and that just one layer of a compound film can react in a cycle, and mixes freely. It also assumes that H and a co-reactant's own species don't crowd the precursor's, though in DFT's layers they do. Many windows rest on that, so a note gives rev-vdW-DF2's value with shared crowding where it differs. Each cycle has its own list of steps, whose choice can change a carbon-bearing precursor's growth hundreds of times, and decide whether there is any. A full layer can jam, since a step's products need their whole size in it, which can give a false lack of growth. Growth counts as the film's where it's near its composition, the precursor doesn't go on depositing with its residues, and no one foreign solid stays favoured, with over one atom a nm² of its foreign elements on the face, through all the doses (in unlimited growth, the precursor's) of the last cycle, or of most of the last ones where they swing. One usually is after some dose, so a real film may be impure. Growth doesn't count as self-limited where a longer dose of the precursor, or of a co-reactant with Al or Zn, was found to raise the deposit steeply, to several layers. All four functionals put every checked deposition from a halide, a carbonyl or RuO4 too far uphill, by about half of its enthalpy's mean size, so a lack of growth, or etching, may be false even where they agree. This model missed our pass mark against published processes (70% of each outcome right, and temperatures within 50 K, better than guessing their median and 75% in order). So did an earlier version, whose cases guided its changes. It ran at its own doses, on flat faces, and is fitted to no case, but wasn't built blind to any. Growth counted, self-limited or not, at any temperature that the paper tried, unless one foreign solid stayed favoured. The figures are rev-vdW-DF2's. Its new cases are too few for a pass. Of 6 processes that grew the metal, it grew it in 3, but all of those are just old cases with one more dose. In 6 that grew an oxide or a nitride, it grew no metal, but nothing else either. For 7 precursors, its temperatures of decomposition were a mean 219 K from the published ones (42% of the absolute temperature; +162 K with its sign), or 120 K (23%; +40 K) if their carbon can become graphite, against 85 K for guessing their median. Many of the published ones are only upper bounds, and one is disputed. On the old cases, which are no test of the changes, it grew the metal in 19 of the 24 that did (RPBE in 4, and rev-vdW-DF2 in 2 if every adsorbate crowds every other), and wrongly in 3 of the 11 that didn't. It was off by 78 K (16%; +58 K) in 18 lowest reported temperatures of growth, against 47 K for guessing, and by 267 K (50%; +255 K) in 8 of decomposition, or 126 K (24%; +37 K) with graphite, against 86 K. Temperatures outside 50 to 650 °C count as those ends, and without graphite 9 of the 15 precursors didn't decompose below 650 °C. Most of the processes that grew the metal burn the ligands of Ru, Rh or Ir, and none confirms the model's growth from a chloride, or of a silicide or an aluminide. The model also missed our pass mark on published processes for Co, Cu, Ni, Pt, W and four nitrides, with no silicide or aluminide among them. They were listed beforehand, but the model was then changed after runs on closely related cycles, and a few weren't calculated. In rev-vdW-DF2 it grew the metal in 13 of 15 that did (7 if every adsorbate crowds every other, and 4 in RPBE), though two of those were only a Cu precursor's own decomposition. The count stayed at 13 until more of nitrogen's steps were added, which made it 14, but that came after these results had been seen, so the gain is no test. It grew the metal in just 2 of 12 more that had been set aside as poorer tests. It grew a conducting nitride in 2 of 10 that did, and only from 450 °C. Of 28 that gave an oxide, another nitride or nothing, it wrongly grew the conductor in 11 (4 with that crowding), and nothing in 14. With O₂ or O₃ as the only co-reactant, all 12 processes of Co, Cu, Ni and W really gave oxides, but it gave the metal in 7. It was off by a mean 122 K (23% of the absolute temperature; +89 K with its sign) in 11 lowest reported temperatures of growth, most of all on the nitrides, against 79 K for guessing their median. In 11 temperatures of decomposition, many only bounds and none on Cu or Ni, it was off by 264 K (51%; +264 K), or 135 K (26%; +84 K) with graphite, against 66 K. Those figures count as 650 °C the 2 that didn't grow below that, and the 7 that didn't decompose (1 with graphite)."], "members": [{"member": "Ti(C6H6)2", "note": "No temperature can be given in r²SCAN+rVV10 and RPBE. With shared crowding, 823 K. Any metal from the precursor by itself grows at this compound face's rates, though it would soon cover the face, so such growth may be false. The precursor's carbon has no sink in the model's main runs, so any that stays shuts the face, and limits the growth by assumption. A lack of deposition by the precursor alone, or a window's upper end, is therefore no sign that it's stable. In the other limit, if its carbon can also become graphite with no barrier, which may be too easy, the precursor alone first goes on depositing at 400 °C in rev-vdW-DF2.", "rev-vdW-DF2": 898.0, "optB88-vdW": 798.0}, {"member": "Ti(CH3)2Cp2", "note": "No temperature can be given in rev-vdW-DF2, r²SCAN+rVV10, optB88-vdW and RPBE. The precursor's carbon has no sink in the model's main runs, so any that stays shuts the face, and limits the growth by assumption. A lack of deposition by the precursor alone, or a window's upper end, is therefore no sign that it's stable. In the other limit, if its carbon can also become graphite with no barrier, which may be too easy, the precursor alone first goes on depositing at 500 °C in rev-vdW-DF2."}, {"member": "Ti(CH3)Cl3", "note": "No temperature can be given in rev-vdW-DF2, r²SCAN+rVV10, optB88-vdW and RPBE. With shared crowding, 598 K. The precursor's carbon has no sink in the model's main runs, so any that stays shuts the face, and limits the growth by assumption. A lack of deposition by the precursor alone, or a window's upper end, is therefore no sign that it's stable. In optB88-vdW the equations couldn't be integrated at some temperatures up to 400 °C, which count as giving no growth. Near or below the simulated amounts of CHC*, DFT's layers rebuild the face or react, so their saturation is unsure, and a real face may go on reacting."}, {"member": "Ti(CH3CH(CH3)O)4", "note": "No temperature can be given in RPBE. With shared crowding, 648 K. Any metal from the precursor by itself grows at this compound face's rates, though it would soon cover the face, so such growth may be false. The precursor's carbon has no sink in the model's main runs, so any that stays shuts the face, and limits the growth by assumption. A lack of deposition by the precursor alone, or a window's upper end, is therefore no sign that it's stable.", "rev-vdW-DF2": 598.0, "r²SCAN+rVV10": 648.0, "optB88-vdW": 698.0}, {"member": "Ti(N(CH3)2)2Cl2", "note": "No temperature can be given in RPBE. With shared crowding, 798 K. Any metal from the precursor by itself grows at this compound face's rates, though it would soon cover the face, so such growth may be false. The precursor's carbon has no sink in the model's main runs, so any that stays shuts the face, and limits the growth by assumption. A lack of deposition by the precursor alone, or a window's upper end, is therefore no sign that it's stable.", "rev-vdW-DF2": 548.0, "r²SCAN+rVV10": 598.0, "optB88-vdW": 548.0}, {"member": "Ti(N(CH3)2)3Cp", "note": "No temperature can be given in rev-vdW-DF2, r²SCAN+rVV10, optB88-vdW and RPBE. The precursor's carbon has no sink in the model's main runs, so any that stays shuts the face, and limits the growth by assumption. A lack of deposition by the precursor alone, or a window's upper end, is therefore no sign that it's stable. In the other limit, if its carbon can also become graphite with no barrier, which may be too easy, the precursor alone first goes on depositing at 575 °C in rev-vdW-DF2."}, {"member": "Ti(N(CH3)2)4", "note": "No temperature can be given in rev-vdW-DF2, r²SCAN+rVV10, optB88-vdW and RPBE. The precursor's carbon has no sink in the model's main runs, so any that stays shuts the face, and limits the growth by assumption. A lack of deposition by the precursor alone, or a window's upper end, is therefore no sign that it's stable. In the other limit, if its carbon can also become graphite with no barrier, which may be too easy, the precursor alone first goes on depositing at 600 °C in rev-vdW-DF2."}, {"member": "TiBr4", "note": "None up to 923 K in rev-vdW-DF2, r²SCAN+rVV10, optB88-vdW and RPBE."}, {"member": "TiCl4", "note": "None up to 923 K in rev-vdW-DF2, r²SCAN+rVV10, optB88-vdW and RPBE. Near or below the simulated amounts of Cl*, DFT's layers rebuild the face or react, so their saturation is unsure, and a real face may go on reacting."}, {"member": "TiCpCl3", "note": "No temperature can be given in rev-vdW-DF2, r²SCAN+rVV10, optB88-vdW and RPBE. The precursor's carbon has no sink in the model's main runs, so any that stays shuts the face, and limits the growth by assumption. A lack of deposition by the precursor alone, or a window's upper end, is therefore no sign that it's stable. In the other limit, if its carbon can also become graphite with no barrier, which may be too easy, the precursor alone first goes on depositing at 475 °C in rev-vdW-DF2. Near or below the simulated amounts of Cl*, DFT's layers rebuild the face or react, so their saturation is unsure, and a real face may go on reacting."}, {"member": "TiF4", "note": "None up to 923 K in rev-vdW-DF2, r²SCAN+rVV10, optB88-vdW and RPBE. TiF3 leaves as fast as its vapour pressure in the model allows at 375 to 400 °C in r²SCAN+rVV10; 325 to 350 °C in optB88-vdW. That rate is an upper bound, and the pressure can be several powers of ten off, so any etching, onset or end of growth there is unsure."}, {"member": "TiI4", "note": "None up to 923 K in rev-vdW-DF2, r²SCAN+rVV10, optB88-vdW and RPBE."}], "agreement": {"margin": 25.0, "all methods": {"on_each_member's_sign": {"agree": 3, "disagree": 0}, "on_each_pair's_order": {"agree": 3, "disagree": 0}}, "optB88-vdW against rev-vdW-DF2": {"on_each_member's_sign": {"agree": 3, "disagree": 0}, "on_each_pair's_order": {"agree": 3, "disagree": 0}, "mean_difference": 0.0, "mean_absolute_difference_as_percent_of_the_mean_size": 9.8, "mean_absolute_difference_in_changes_between_members_as_percent_of_their_mean_size": 57.1}, "r²SCAN+rVV10 against rev-vdW-DF2": {"on_each_member's_sign": {"agree": 2, "disagree": 0}, "on_each_pair's_order": {"agree": 1, "disagree": 0}, "mean_difference": 50.0, "mean_absolute_difference_as_percent_of_the_mean_size": 8.7, "mean_absolute_difference_in_changes_between_members_as_percent_of_their_mean_size": 0.0}}}, {"quantity": "the lowest temperature at which one dose of the precursor by itself leaves a C atom a nm² in broken ligands, in K", "methods_and_checks": ["Our own mean-field simulations of thermal ALD on one face of the film, every 25 °C from 50 to 650 °C, with rate constants from plane-wave DFT: rev-vdW-DF2's structures and vibrations, and each functional's single points. The model has only the film's own surface and buries free carbon only where a quantity says so, so it can miss the decomposition that ends a real window. It assumes that by-products never return, so that an uphill cycle can run, that a dose of Si or B limits itself, and that just one layer of a compound film can react in a cycle, and mixes freely. It also assumes that H and a co-reactant's own species don't crowd the precursor's, though in DFT's layers they do. Many windows rest on that, so a note gives rev-vdW-DF2's value with shared crowding where it differs. Each cycle has its own list of steps, whose choice can change a carbon-bearing precursor's growth hundreds of times, and decide whether there is any. A full layer can jam, since a step's products need their whole size in it, which can give a false lack of growth. Growth counts as the film's where it's near its composition, the precursor doesn't go on depositing with its residues, and no one foreign solid stays favoured, with over one atom a nm² of its foreign elements on the face, through all the doses (in unlimited growth, the precursor's) of the last cycle, or of most of the last ones where they swing. One usually is after some dose, so a real film may be impure. Growth doesn't count as self-limited where a longer dose of the precursor, or of a co-reactant with Al or Zn, was found to raise the deposit steeply, to several layers. All four functionals put every checked deposition from a halide, a carbonyl or RuO4 too far uphill, by about half of its enthalpy's mean size, so a lack of growth, or etching, may be false even where they agree. This model missed our pass mark against published processes (70% of each outcome right, and temperatures within 50 K, better than guessing their median and 75% in order). So did an earlier version, whose cases guided its changes. It ran at its own doses, on flat faces, and is fitted to no case, but wasn't built blind to any. Growth counted, self-limited or not, at any temperature that the paper tried, unless one foreign solid stayed favoured. The figures are rev-vdW-DF2's. Its new cases are too few for a pass. Of 6 processes that grew the metal, it grew it in 3, but all of those are just old cases with one more dose. In 6 that grew an oxide or a nitride, it grew no metal, but nothing else either. For 7 precursors, its temperatures of decomposition were a mean 219 K from the published ones (42% of the absolute temperature; +162 K with its sign), or 120 K (23%; +40 K) if their carbon can become graphite, against 85 K for guessing their median. Many of the published ones are only upper bounds, and one is disputed. On the old cases, which are no test of the changes, it grew the metal in 19 of the 24 that did (RPBE in 4, and rev-vdW-DF2 in 2 if every adsorbate crowds every other), and wrongly in 3 of the 11 that didn't. It was off by 78 K (16%; +58 K) in 18 lowest reported temperatures of growth, against 47 K for guessing, and by 267 K (50%; +255 K) in 8 of decomposition, or 126 K (24%; +37 K) with graphite, against 86 K. Temperatures outside 50 to 650 °C count as those ends, and without graphite 9 of the 15 precursors didn't decompose below 650 °C. Most of the processes that grew the metal burn the ligands of Ru, Rh or Ir, and none confirms the model's growth from a chloride, or of a silicide or an aluminide. The model also missed our pass mark on published processes for Co, Cu, Ni, Pt, W and four nitrides, with no silicide or aluminide among them. They were listed beforehand, but the model was then changed after runs on closely related cycles, and a few weren't calculated. In rev-vdW-DF2 it grew the metal in 13 of 15 that did (7 if every adsorbate crowds every other, and 4 in RPBE), though two of those were only a Cu precursor's own decomposition. The count stayed at 13 until more of nitrogen's steps were added, which made it 14, but that came after these results had been seen, so the gain is no test. It grew the metal in just 2 of 12 more that had been set aside as poorer tests. It grew a conducting nitride in 2 of 10 that did, and only from 450 °C. Of 28 that gave an oxide, another nitride or nothing, it wrongly grew the conductor in 11 (4 with that crowding), and nothing in 14. With O₂ or O₃ as the only co-reactant, all 12 processes of Co, Cu, Ni and W really gave oxides, but it gave the metal in 7. It was off by a mean 122 K (23% of the absolute temperature; +89 K with its sign) in 11 lowest reported temperatures of growth, most of all on the nitrides, against 79 K for guessing their median. In 11 temperatures of decomposition, many only bounds and none on Cu or Ni, it was off by 264 K (51%; +264 K), or 135 K (26%; +84 K) with graphite, against 66 K. Those figures count as 650 °C the 2 that didn't grow below that, and the 7 that didn't decompose (1 with graphite)."], "members": [{"member": "Ti(C6H6)2", "note": "None up to 923 K in RPBE. With shared crowding, 648 K. Any metal from the precursor by itself grows at this compound face's rates, though it would soon cover the face, so such growth may be false. The precursor's carbon has no sink in the model's main runs, so any that stays shuts the face, and limits the growth by assumption. A lack of deposition by the precursor alone, or a window's upper end, is therefore no sign that it's stable. In the other limit, if its carbon can also become graphite with no barrier, which may be too easy, the precursor alone first goes on depositing at 400 °C in rev-vdW-DF2.", "rev-vdW-DF2": 623.0, "r²SCAN+rVV10": 673.0, "optB88-vdW": 673.0}, {"member": "Ti(CH3)2Cp2", "note": "None up to 923 K in RPBE. Perhaps lower in rev-vdW-DF2, r²SCAN+rVV10 and optB88-vdW. The precursor's carbon has no sink in the model's main runs, so any that stays shuts the face, and limits the growth by assumption. A lack of deposition by the precursor alone, or a window's upper end, is therefore no sign that it's stable. In the other limit, if its carbon can also become graphite with no barrier, which may be too easy, the precursor alone first goes on depositing at 500 °C in rev-vdW-DF2.", "rev-vdW-DF2": 323.0, "r²SCAN+rVV10": 323.0, "optB88-vdW": 323.0}, {"member": "Ti(CH3)Cl3", "note": "None up to 923 K in RPBE. Perhaps lower in rev-vdW-DF2, r²SCAN+rVV10 and optB88-vdW. With shared crowding, 473 K. The precursor's carbon has no sink in the model's main runs, so any that stays shuts the face, and limits the growth by assumption. A lack of deposition by the precursor alone, or a window's upper end, is therefore no sign that it's stable. In optB88-vdW the equations couldn't be integrated at some temperatures up to 400 °C, which count as giving no growth. Near or below the simulated amounts of CHC*, DFT's layers rebuild the face or react, so their saturation is unsure, and a real face may go on reacting.", "rev-vdW-DF2": 323.0, "r²SCAN+rVV10": 323.0, "optB88-vdW": 323.0}, {"member": "Ti(CH3CH(CH3)O)4", "note": "None up to 923 K in RPBE. Any metal from the precursor by itself grows at this compound face's rates, though it would soon cover the face, so such growth may be false. The precursor's carbon has no sink in the model's main runs, so any that stays shuts the face, and limits the growth by assumption. A lack of deposition by the precursor alone, or a window's upper end, is therefore no sign that it's stable.", "rev-vdW-DF2": 398.0, "r²SCAN+rVV10": 448.0, "optB88-vdW": 448.0}, {"member": "Ti(N(CH3)2)2Cl2", "note": "None up to 923 K in RPBE. Perhaps lower in rev-vdW-DF2, r²SCAN+rVV10 and optB88-vdW. Any metal from the precursor by itself grows at this compound face's rates, though it would soon cover the face, so such growth may be false. The precursor's carbon has no sink in the model's main runs, so any that stays shuts the face, and limits the growth by assumption. A lack of deposition by the precursor alone, or a window's upper end, is therefore no sign that it's stable.", "rev-vdW-DF2": 323.0, "r²SCAN+rVV10": 323.0, "optB88-vdW": 323.0}, {"member": "Ti(N(CH3)2)3Cp", "note": "None up to 923 K in RPBE. Perhaps lower in rev-vdW-DF2, r²SCAN+rVV10 and optB88-vdW. With shared crowding, none. The precursor's carbon has no sink in the model's main runs, so any that stays shuts the face, and limits the growth by assumption. A lack of deposition by the precursor alone, or a window's upper end, is therefore no sign that it's stable. In the other limit, if its carbon can also become graphite with no barrier, which may be too easy, the precursor alone first goes on depositing at 575 °C in rev-vdW-DF2.", "rev-vdW-DF2": 323.0, "r²SCAN+rVV10": 323.0, "optB88-vdW": 323.0}, {"member": "Ti(N(CH3)2)4", "note": "None up to 923 K in RPBE. Perhaps lower in rev-vdW-DF2, r²SCAN+rVV10 and optB88-vdW. The precursor's carbon has no sink in the model's main runs, so any that stays shuts the face, and limits the growth by assumption. A lack of deposition by the precursor alone, or a window's upper end, is therefore no sign that it's stable. In the other limit, if its carbon can also become graphite with no barrier, which may be too easy, the precursor alone first goes on depositing at 600 °C in rev-vdW-DF2.", "rev-vdW-DF2": 323.0, "r²SCAN+rVV10": 323.0, "optB88-vdW": 323.0}, {"member": "TiCpCl3", "note": "None up to 923 K in RPBE. With shared crowding, 798 K. The precursor's carbon has no sink in the model's main runs, so any that stays shuts the face, and limits the growth by assumption. A lack of deposition by the precursor alone, or a window's upper end, is therefore no sign that it's stable. In the other limit, if its carbon can also become graphite with no barrier, which may be too easy, the precursor alone first goes on depositing at 475 °C in rev-vdW-DF2. Near or below the simulated amounts of Cl*, DFT's layers rebuild the face or react, so their saturation is unsure, and a real face may go on reacting.", "rev-vdW-DF2": 598.0, "r²SCAN+rVV10": 598.0, "optB88-vdW": 573.0}], "agreement": {"margin": 25.0, "all methods": {"on_each_member's_sign": {"agree": 8, "disagree": 0}, "on_each_pair's_order": {"agree": 17, "disagree": 0, "too_close_to_tell": 11}}, "r²SCAN+rVV10 against rev-vdW-DF2": {"on_each_member's_sign": {"agree": 8, "disagree": 0}, "on_each_pair's_order": {"agree": 17, "disagree": 0, "too_close_to_tell": 11}, "mean_difference": 12.5, "mean_absolute_difference_as_percent_of_the_mean_size": 3.1, "mean_absolute_difference_in_changes_between_members_as_percent_of_their_mean_size": 16.2}, "optB88-vdW against rev-vdW-DF2": {"on_each_member's_sign": {"agree": 8, "disagree": 0}, "on_each_pair's_order": {"agree": 17, "disagree": 0, "too_close_to_tell": 11}, "mean_difference": 9.38, "mean_absolute_difference_as_percent_of_the_mean_size": 3.9, "mean_absolute_difference_in_changes_between_members_as_percent_of_their_mean_size": 20.9}}}, {"quantity": "the lowest temperature at which the precursor by itself goes on depositing if its carbon can also become graphite with no barrier, in K", "methods_and_checks": ["Our own mean-field simulations of thermal ALD on one face of the film, every 25 °C from 50 to 650 °C, with rate constants from plane-wave DFT: rev-vdW-DF2's structures and vibrations, and each functional's single points. The model has only the film's own surface and buries free carbon only where a quantity says so, so it can miss the decomposition that ends a real window. It assumes that by-products never return, so that an uphill cycle can run, that a dose of Si or B limits itself, and that just one layer of a compound film can react in a cycle, and mixes freely. It also assumes that H and a co-reactant's own species don't crowd the precursor's, though in DFT's layers they do. Many windows rest on that, so a note gives rev-vdW-DF2's value with shared crowding where it differs. Each cycle has its own list of steps, whose choice can change a carbon-bearing precursor's growth hundreds of times, and decide whether there is any. A full layer can jam, since a step's products need their whole size in it, which can give a false lack of growth. Growth counts as the film's where it's near its composition, the precursor doesn't go on depositing with its residues, and no one foreign solid stays favoured, with over one atom a nm² of its foreign elements on the face, through all the doses (in unlimited growth, the precursor's) of the last cycle, or of most of the last ones where they swing. One usually is after some dose, so a real film may be impure. Growth doesn't count as self-limited where a longer dose of the precursor, or of a co-reactant with Al or Zn, was found to raise the deposit steeply, to several layers. All four functionals put every checked deposition from a halide, a carbonyl or RuO4 too far uphill, by about half of its enthalpy's mean size, so a lack of growth, or etching, may be false even where they agree. This model missed our pass mark against published processes (70% of each outcome right, and temperatures within 50 K, better than guessing their median and 75% in order). So did an earlier version, whose cases guided its changes. It ran at its own doses, on flat faces, and is fitted to no case, but wasn't built blind to any. Growth counted, self-limited or not, at any temperature that the paper tried, unless one foreign solid stayed favoured. The figures are rev-vdW-DF2's. Its new cases are too few for a pass. Of 6 processes that grew the metal, it grew it in 3, but all of those are just old cases with one more dose. In 6 that grew an oxide or a nitride, it grew no metal, but nothing else either. For 7 precursors, its temperatures of decomposition were a mean 219 K from the published ones (42% of the absolute temperature; +162 K with its sign), or 120 K (23%; +40 K) if their carbon can become graphite, against 85 K for guessing their median. Many of the published ones are only upper bounds, and one is disputed. On the old cases, which are no test of the changes, it grew the metal in 19 of the 24 that did (RPBE in 4, and rev-vdW-DF2 in 2 if every adsorbate crowds every other), and wrongly in 3 of the 11 that didn't. It was off by 78 K (16%; +58 K) in 18 lowest reported temperatures of growth, against 47 K for guessing, and by 267 K (50%; +255 K) in 8 of decomposition, or 126 K (24%; +37 K) with graphite, against 86 K. Temperatures outside 50 to 650 °C count as those ends, and without graphite 9 of the 15 precursors didn't decompose below 650 °C. Most of the processes that grew the metal burn the ligands of Ru, Rh or Ir, and none confirms the model's growth from a chloride, or of a silicide or an aluminide. The model also missed our pass mark on published processes for Co, Cu, Ni, Pt, W and four nitrides, with no silicide or aluminide among them. They were listed beforehand, but the model was then changed after runs on closely related cycles, and a few weren't calculated. In rev-vdW-DF2 it grew the metal in 13 of 15 that did (7 if every adsorbate crowds every other, and 4 in RPBE), though two of those were only a Cu precursor's own decomposition. The count stayed at 13 until more of nitrogen's steps were added, which made it 14, but that came after these results had been seen, so the gain is no test. It grew the metal in just 2 of 12 more that had been set aside as poorer tests. It grew a conducting nitride in 2 of 10 that did, and only from 450 °C. Of 28 that gave an oxide, another nitride or nothing, it wrongly grew the conductor in 11 (4 with that crowding), and nothing in 14. With O₂ or O₃ as the only co-reactant, all 12 processes of Co, Cu, Ni and W really gave oxides, but it gave the metal in 7. It was off by a mean 122 K (23% of the absolute temperature; +89 K with its sign) in 11 lowest reported temperatures of growth, most of all on the nitrides, against 79 K for guessing their median. In 11 temperatures of decomposition, many only bounds and none on Cu or Ni, it was off by 264 K (51%; +264 K), or 135 K (26%; +84 K) with graphite, against 66 K. Those figures count as 650 °C the 2 that didn't grow below that, and the 7 that didn't decompose (1 with graphite)."], "members": [{"member": "Ti(C6H6)2", "note": "No temperature can be given in RPBE. Any metal from the precursor by itself grows at this compound face's rates, though it would soon cover the face, so such growth may be false. The precursor's carbon has no sink in the model's main runs, so any that stays shuts the face, and limits the growth by assumption. A lack of deposition by the precursor alone, or a window's upper end, is therefore no sign that it's stable. In the other limit, if its carbon can also become graphite with no barrier, which may be too easy, the precursor alone first goes on depositing at 400 °C in rev-vdW-DF2.", "rev-vdW-DF2": 673.0, "r²SCAN+rVV10": 698.0, "optB88-vdW": 648.0}, {"member": "Ti(CH3)2Cp2", "note": "No temperature can be given in RPBE. With shared crowding, none. The precursor's carbon has no sink in the model's main runs, so any that stays shuts the face, and limits the growth by assumption. A lack of deposition by the precursor alone, or a window's upper end, is therefore no sign that it's stable. In the other limit, if its carbon can also become graphite with no barrier, which may be too easy, the precursor alone first goes on depositing at 500 °C in rev-vdW-DF2.", "rev-vdW-DF2": 773.0, "r²SCAN+rVV10": 798.0, "optB88-vdW": 748.0}, {"member": "Ti(CH3)Cl3", "note": "No temperature can be given in RPBE. With shared crowding, 498 K. The precursor's carbon has no sink in the model's main runs, so any that stays shuts the face, and limits the growth by assumption. A lack of deposition by the precursor alone, or a window's upper end, is therefore no sign that it's stable. In optB88-vdW the equations couldn't be integrated at some temperatures up to 400 °C, which count as giving no growth. Near or below the simulated amounts of CHC*, DFT's layers rebuild the face or react, so their saturation is unsure, and a real face may go on reacting.", "rev-vdW-DF2": 473.0, "r²SCAN+rVV10": 523.0, "optB88-vdW": 473.0}, {"member": "Ti(CH3CH(CH3)O)4", "note": "No temperature can be given in RPBE. With shared crowding, 498 K. Any metal from the precursor by itself grows at this compound face's rates, though it would soon cover the face, so such growth may be false. The precursor's carbon has no sink in the model's main runs, so any that stays shuts the face, and limits the growth by assumption. A lack of deposition by the precursor alone, or a window's upper end, is therefore no sign that it's stable.", "rev-vdW-DF2": 473.0, "r²SCAN+rVV10": 523.0, "optB88-vdW": 498.0}, {"member": "Ti(N(CH3)2)2Cl2", "note": "No temperature can be given in RPBE. With shared crowding, 798 K. Any metal from the precursor by itself grows at this compound face's rates, though it would soon cover the face, so such growth may be false. The precursor's carbon has no sink in the model's main runs, so any that stays shuts the face, and limits the growth by assumption. A lack of deposition by the precursor alone, or a window's upper end, is therefore no sign that it's stable.", "rev-vdW-DF2": 448.0, "r²SCAN+rVV10": 548.0, "optB88-vdW": 523.0}, {"member": "Ti(N(CH3)2)3Cp", "note": "No temperature can be given in RPBE. With shared crowding, none. The precursor's carbon has no sink in the model's main runs, so any that stays shuts the face, and limits the growth by assumption. A lack of deposition by the precursor alone, or a window's upper end, is therefore no sign that it's stable. In the other limit, if its carbon can also become graphite with no barrier, which may be too easy, the precursor alone first goes on depositing at 575 °C in rev-vdW-DF2.", "rev-vdW-DF2": 848.0, "r²SCAN+rVV10": 923.0, "optB88-vdW": 848.0}, {"member": "Ti(N(CH3)2)4", "note": "No temperature can be given in RPBE. With shared crowding, none. The precursor's carbon has no sink in the model's main runs, so any that stays shuts the face, and limits the growth by assumption. A lack of deposition by the precursor alone, or a window's upper end, is therefore no sign that it's stable. In the other limit, if its carbon can also become graphite with no barrier, which may be too easy, the precursor alone first goes on depositing at 600 °C in rev-vdW-DF2.", "rev-vdW-DF2": 873.0, "r²SCAN+rVV10": 923.0, "optB88-vdW": 898.0}, {"member": "TiCpCl3", "note": "No temperature can be given in RPBE. The precursor's carbon has no sink in the model's main runs, so any that stays shuts the face, and limits the growth by assumption. A lack of deposition by the precursor alone, or a window's upper end, is therefore no sign that it's stable. In the other limit, if its carbon can also become graphite with no barrier, which may be too easy, the precursor alone first goes on depositing at 475 °C in rev-vdW-DF2. Near or below the simulated amounts of Cl*, DFT's layers rebuild the face or react, so their saturation is unsure, and a real face may go on reacting.", "rev-vdW-DF2": 748.0, "r²SCAN+rVV10": 623.0, "optB88-vdW": 573.0}], "agreement": {"margin": 25.0, "all methods": {"on_each_member's_sign": {"agree": 8, "disagree": 0}, "on_each_pair's_order": {"agree": 22, "disagree": 1, "too_close_to_tell": 5}}, "r²SCAN+rVV10 against rev-vdW-DF2": {"on_each_member's_sign": {"agree": 8, "disagree": 0}, "on_each_pair's_order": {"agree": 22, "disagree": 1, "too_close_to_tell": 5}, "mean_difference": 31.2, "mean_absolute_difference_as_percent_of_the_mean_size": 9.4, "mean_absolute_difference_in_changes_between_members_as_percent_of_their_mean_size": 32.6}, "optB88-vdW against rev-vdW-DF2": {"on_each_member's_sign": {"agree": 8, "disagree": 0}, "on_each_pair's_order": {"agree": 22, "disagree": 1, "too_close_to_tell": 5}, "mean_difference": -12.5, "mean_absolute_difference_as_percent_of_the_mean_size": 6.6, "mean_absolute_difference_in_changes_between_members_as_percent_of_their_mean_size": 36.9}}}, {"quantity": "the width of the film's window of self-limited growth up to 400 °C, in K (25 for each temperature in it)", "methods_and_checks": ["Our own mean-field simulations of thermal ALD on one face of the film, every 25 °C from 50 to 650 °C, with rate constants from plane-wave DFT: rev-vdW-DF2's structures and vibrations, and each functional's single points. The model has only the film's own surface and buries free carbon only where a quantity says so, so it can miss the decomposition that ends a real window. It assumes that by-products never return, so that an uphill cycle can run, that a dose of Si or B limits itself, and that just one layer of a compound film can react in a cycle, and mixes freely. It also assumes that H and a co-reactant's own species don't crowd the precursor's, though in DFT's layers they do. Many windows rest on that, so a note gives rev-vdW-DF2's value with shared crowding where it differs. Each cycle has its own list of steps, whose choice can change a carbon-bearing precursor's growth hundreds of times, and decide whether there is any. A full layer can jam, since a step's products need their whole size in it, which can give a false lack of growth. Growth counts as the film's where it's near its composition, the precursor doesn't go on depositing with its residues, and no one foreign solid stays favoured, with over one atom a nm² of its foreign elements on the face, through all the doses (in unlimited growth, the precursor's) of the last cycle, or of most of the last ones where they swing. One usually is after some dose, so a real film may be impure. Growth doesn't count as self-limited where a longer dose of the precursor, or of a co-reactant with Al or Zn, was found to raise the deposit steeply, to several layers. All four functionals put every checked deposition from a halide, a carbonyl or RuO4 too far uphill, by about half of its enthalpy's mean size, so a lack of growth, or etching, may be false even where they agree. This model missed our pass mark against published processes (70% of each outcome right, and temperatures within 50 K, better than guessing their median and 75% in order). So did an earlier version, whose cases guided its changes. It ran at its own doses, on flat faces, and is fitted to no case, but wasn't built blind to any. Growth counted, self-limited or not, at any temperature that the paper tried, unless one foreign solid stayed favoured. The figures are rev-vdW-DF2's. Its new cases are too few for a pass. Of 6 processes that grew the metal, it grew it in 3, but all of those are just old cases with one more dose. In 6 that grew an oxide or a nitride, it grew no metal, but nothing else either. For 7 precursors, its temperatures of decomposition were a mean 219 K from the published ones (42% of the absolute temperature; +162 K with its sign), or 120 K (23%; +40 K) if their carbon can become graphite, against 85 K for guessing their median. Many of the published ones are only upper bounds, and one is disputed. On the old cases, which are no test of the changes, it grew the metal in 19 of the 24 that did (RPBE in 4, and rev-vdW-DF2 in 2 if every adsorbate crowds every other), and wrongly in 3 of the 11 that didn't. It was off by 78 K (16%; +58 K) in 18 lowest reported temperatures of growth, against 47 K for guessing, and by 267 K (50%; +255 K) in 8 of decomposition, or 126 K (24%; +37 K) with graphite, against 86 K. Temperatures outside 50 to 650 °C count as those ends, and without graphite 9 of the 15 precursors didn't decompose below 650 °C. Most of the processes that grew the metal burn the ligands of Ru, Rh or Ir, and none confirms the model's growth from a chloride, or of a silicide or an aluminide. The model also missed our pass mark on published processes for Co, Cu, Ni, Pt, W and four nitrides, with no silicide or aluminide among them. They were listed beforehand, but the model was then changed after runs on closely related cycles, and a few weren't calculated. In rev-vdW-DF2 it grew the metal in 13 of 15 that did (7 if every adsorbate crowds every other, and 4 in RPBE), though two of those were only a Cu precursor's own decomposition. The count stayed at 13 until more of nitrogen's steps were added, which made it 14, but that came after these results had been seen, so the gain is no test. It grew the metal in just 2 of 12 more that had been set aside as poorer tests. It grew a conducting nitride in 2 of 10 that did, and only from 450 °C. Of 28 that gave an oxide, another nitride or nothing, it wrongly grew the conductor in 11 (4 with that crowding), and nothing in 14. With O₂ or O₃ as the only co-reactant, all 12 processes of Co, Cu, Ni and W really gave oxides, but it gave the metal in 7. It was off by a mean 122 K (23% of the absolute temperature; +89 K with its sign) in 11 lowest reported temperatures of growth, most of all on the nitrides, against 79 K for guessing their median. In 11 temperatures of decomposition, many only bounds and none on Cu or Ni, it was off by 264 K (51%; +264 K), or 135 K (26%; +84 K) with graphite, against 66 K. Those figures count as 650 °C the 2 that didn't grow below that, and the 7 that didn't decompose (1 with graphite)."], "members": [{"member": "Ti(C6H6)2", "note": "Any metal from the precursor by itself grows at this compound face's rates, though it would soon cover the face, so such growth may be false. The precursor's carbon has no sink in the model's main runs, so any that stays shuts the face, and limits the growth by assumption. A lack of deposition by the precursor alone, or a window's upper end, is therefore no sign that it's stable. In the other limit, if its carbon can also become graphite with no barrier, which may be too easy, the precursor alone first goes on depositing at 400 °C in rev-vdW-DF2. Near or below the simulated amounts of SiCl*, DFT's layers rebuild the face or react, so their saturation is unsure, and a real face may go on reacting.", "rev-vdW-DF2": 0.0, "r²SCAN+rVV10": 0.0, "optB88-vdW": 0.0, "RPBE": 0.0}, {"member": "Ti(CH3)2Cp2", "note": "The precursor's carbon has no sink in the model's main runs, so any that stays shuts the face, and limits the growth by assumption. A lack of deposition by the precursor alone, or a window's upper end, is therefore no sign that it's stable. In the other limit, if its carbon can also become graphite with no barrier, which may be too easy, the precursor alone first goes on depositing at 500 °C in rev-vdW-DF2. Near or below the simulated amounts of SiCl*, DFT's layers rebuild the face or react, so their saturation is unsure, and a real face may go on reacting.", "rev-vdW-DF2": 0.0, "r²SCAN+rVV10": 0.0, "optB88-vdW": 0.0, "RPBE": 0.0}, {"member": "Ti(CH3)Cl3", "note": "The precursor's carbon has no sink in the model's main runs, so any that stays shuts the face, and limits the growth by assumption. A lack of deposition by the precursor alone, or a window's upper end, is therefore no sign that it's stable. In optB88-vdW the equations couldn't be integrated at some temperatures up to 400 °C, which count as giving no growth. Near or below the simulated amounts of CHC*, DFT's layers rebuild the face or react, so their saturation is unsure, and a real face may go on reacting.", "rev-vdW-DF2": 0.0, "r²SCAN+rVV10": 0.0, "optB88-vdW": 0.0, "RPBE": 0.0}, {"member": "Ti(CH3CH(CH3)O)4", "note": "Any metal from the precursor by itself grows at this compound face's rates, though it would soon cover the face, so such growth may be false. The precursor's carbon has no sink in the model's main runs, so any that stays shuts the face, and limits the growth by assumption. A lack of deposition by the precursor alone, or a window's upper end, is therefore no sign that it's stable. Near or below the simulated amounts of SiCl*, DFT's layers rebuild the face or react, so their saturation is unsure, and a real face may go on reacting.", "rev-vdW-DF2": 0.0, "r²SCAN+rVV10": 0.0, "optB88-vdW": 0.0, "RPBE": 0.0}, {"member": "Ti(N(CH3)2)2Cl2", "note": "Any metal from the precursor by itself grows at this compound face's rates, though it would soon cover the face, so such growth may be false. The precursor's carbon has no sink in the model's main runs, so any that stays shuts the face, and limits the growth by assumption. A lack of deposition by the precursor alone, or a window's upper end, is therefore no sign that it's stable.", "rev-vdW-DF2": 0.0, "r²SCAN+rVV10": 0.0, "optB88-vdW": 0.0, "RPBE": 0.0}, {"member": "Ti(N(CH3)2)3Cp", "note": "The precursor's carbon has no sink in the model's main runs, so any that stays shuts the face, and limits the growth by assumption. A lack of deposition by the precursor alone, or a window's upper end, is therefore no sign that it's stable. In the other limit, if its carbon can also become graphite with no barrier, which may be too easy, the precursor alone first goes on depositing at 575 °C in rev-vdW-DF2. Near or below the simulated amounts of SiCl*, DFT's layers rebuild the face or react, so their saturation is unsure, and a real face may go on reacting.", "rev-vdW-DF2": 0.0, "r²SCAN+rVV10": 0.0, "optB88-vdW": 0.0, "RPBE": 0.0}, {"member": "Ti(N(CH3)2)4", "note": "The precursor's carbon has no sink in the model's main runs, so any that stays shuts the face, and limits the growth by assumption. A lack of deposition by the precursor alone, or a window's upper end, is therefore no sign that it's stable. In the other limit, if its carbon can also become graphite with no barrier, which may be too easy, the precursor alone first goes on depositing at 600 °C in rev-vdW-DF2. Near or below the simulated amounts of SiCl*, DFT's layers rebuild the face or react, so their saturation is unsure, and a real face may go on reacting.", "rev-vdW-DF2": 0.0, "r²SCAN+rVV10": 0.0, "optB88-vdW": 0.0, "RPBE": 0.0}, {"member": "TiBr4", "note": "With shared crowding, 75 K. Near or below the simulated amounts of SiCl*, DFT's layers rebuild the face or react, so their saturation is unsure, and a real face may go on reacting.", "RPBE": 0.0}, {"member": "TiCl4", "note": "With shared crowding, 75 K. Near or below the simulated amounts of Cl*, DFT's layers rebuild the face or react, so their saturation is unsure, and a real face may go on reacting.", "r²SCAN+rVV10": 0.0, "RPBE": 0.0}, {"member": "TiCpCl3", "note": "The precursor's carbon has no sink in the model's main runs, so any that stays shuts the face, and limits the growth by assumption. A lack of deposition by the precursor alone, or a window's upper end, is therefore no sign that it's stable. In the other limit, if its carbon can also become graphite with no barrier, which may be too easy, the precursor alone first goes on depositing at 475 °C in rev-vdW-DF2. Near or below the simulated amounts of Cl*, DFT's layers rebuild the face or react, so their saturation is unsure, and a real face may go on reacting.", "rev-vdW-DF2": 0.0, "r²SCAN+rVV10": 0.0, "optB88-vdW": 0.0, "RPBE": 0.0}, {"member": "TiF4", "note": "TiF3 leaves as fast as its vapour pressure in the model allows at 375 to 450 °C in r²SCAN+rVV10; 325 to 350 °C in optB88-vdW. That rate is an upper bound, and the pressure can be several powers of ten off, so any etching, onset or end of growth there is unsure. In rev-vdW-DF2 at 350 to 400 °C a dose converts or removes nearly all of the main solid in the one layer within reach, so with a deeper reach it might go on. Near or below the simulated amounts of SiCl*, DFT's layers rebuild the face or react, so their saturation is unsure, and a real face may go on reacting.", "optB88-vdW": 225.0, "RPBE": 0.0}, {"member": "TiI4", "note": "Up to 400 °C the film is etched as TiI3 (which is assumed to be as volatile as TiBr3) in only some functionals (400 °C in RPBE), so that may be their error.", "RPBE": 0.0}]}]}